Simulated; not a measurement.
{"material": "Fm-3m Rh(110) on P-3m1 SbTe(0001)", "family": "metals on semiconductors and insulators", "design": {"substrate": "SbTe", "film": "Rh", "fit": 1}, "method": "Our DFT code. r²SCAN+rVV10 with PAW at 480 eV and a dipole correction, on two stoichiometric slabs that meet at one interface, in vacuum. A metal's slab is about 12 Å thick, and another's about 18 to 22 Å, or less in the densest crystals. The learned potential PET-MAD, with D3, thins the strained film, relaxes each slab's far face, and searches the placings of a few stored endings. It moves a magnetic metal, and some other magnets, only as a whole, and those thin as a usual metal does. For up to three pairs of endings, DFT then relaxes up to 6 Å on each side of the interface, with the rest of the film rigid, and the same atoms of each slab alone. The values are those of the pair with the highest work of separation less the cost of its two cuts, which is the potential's less what the bare slabs gain in DFT. Band edges are the unstrained bulk crystals' in HSE06, plus spin–orbit shifts from r²SCAN in VASP where an element is as heavy as Cu (in a magnet, only with Se, Br, Te or I). They are lined up by the atoms' potentials in each slab's middle, and followed to the interface along any field there. Where a metal's carriers enter r²SCAN's own bands, they are read just behind the relaxed atoms. The crystals were relaxed once beforehand in VASP's r²SCAN+rVV10, and PET-MAD ranked their faces.", "check_against_measurements": {"summary": "The barriers were compared with published measurements on 249 pairs, whatever face was measured and with a pair's two barriers related by its measured gap, and were 0.45 eV off for electrons and 0.53 for holes (root mean square), with the largest misses on wide gaps. Their differences between two substrates under one metal beat predicting none, though for electrons only narrowly without the gaps of over 5 eV, but those between two metals on one substrate didn't: they were 0.44 eV off against 0.38, though 70% of those measured at 0.2 eV or more had the right sign. The works were compared with those of 62 pairs, mostly from liquid drops on ceramics or glass and then raised by 28% (the median by which the solid metals' calculated surface energies exceed their liquids' measured surface tensions), and were 0.76 J/m² too high on average, most of all on nitrides, SiC and diamond, and their differences were worse than predicting none (1.04 against 0.54 J/m²). The dipole is unchecked. Where two metals' barriers were calculated to differ by 0.65 eV or more, the measured difference was typically a third of that, so a ranking of metals is the calculation's, and may not hold in real contacts. The 25 electron barriers that were calculated at 0.6 eV or less, with 1.5 eV or more for holes, were 0.5 eV too low on average. About a fifth of the library was added after this comparison: most of its magnets, ordered alloys and semimetals, every crystal of over 24 atoms, and those with Pr, Nd or a noble gas. Eleven electron barriers with those metals, seven of them Cr's, were then 0.77 eV off, or 0.43 without Cr on BN, which was 2.2 eV too low. Three more were stopped unfinished.", "properties": {"electron barrier": {"bar": "missed, with an error in a change of substrate of 0.63 eV, against a bar of 0.40 and 1.31 for predicting no change", "least_change_taken_as_resolved": "0.65 eV"}, "hole barrier": {"bar": "missed, with an error in a change of substrate of 0.80 eV, against a bar of 0.40 and 1.71 for predicting no change", "least_change_taken_as_resolved": "0.8 eV"}}, "failed": {"a barrier's change between two metals on one substrate": "an error of 0.44 eV, against a bar of 0.40 and 0.38 for predicting no change", "work of separation": "an error in a change of 1.04 J/m², against a bar of 0.45 and 0.54 for predicting no change"}}, "known_limit": "Against measurements of liquid metals on crystals with a gap, this method's works of separation did worse than predicting no change. They are those of ideal, clean faces, and can be many times the measured ones, above all on diamond, SiC and nitrides.", "no_result": "The band edges of bulk SbTe couldn't be calculated, so no DFT was run on the interface. The electrons did not reach self-consistency.", "run_times": ["structure search with the learned potential PET-MAD and D3 (132 atoms): 203 s on 16 vCPUs (AMD EPYC).", "r²SCAN+rVV10 potentials and edges of a bulk crystal in our DFT code (12 atoms): 6 s on 16 vCPUs (AMD EPYC).", "HSE06 band edges of a bulk crystal in our DFT code (12 atoms): 38 s on 16 vCPUs (AMD EPYC).", "a step, with no result: 763 s on 16 vCPUs (AMD EPYC)."]}